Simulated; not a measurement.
{"formula": "Sc5Sb4Te", "space_group": "I4/m", "property": "Bader charges", "method": {"name": "r²SCAN+rVV10, with Bader's analysis of the density", "program": "our DFT code", "known_error": "In our tests on over 100 crystals, our DFT code's and VASP's mean charges of an element differed by 0.01 e in the median, and by about 0.3 e at most, in perchlorates, where our DFT code's match a calculation with all the electrons."}, "notes": ["A Bader charge is not an oxidation state: in a salt it's usually smaller, and in an alloy it also counts how the atoms share the space.", "Our own script averages the atoms' charges, and gives any maximum of the density on a bond between two like atoms of a non-metal or metalloid to those atoms.", "Electrons between the atoms, as in an electride, count as an atom's unless the density has a maximum there.", "The values leave out spin–orbit coupling."], "values": {"mean_charges_e": {"Sc": 1.58, "Sb": -1.63, "Te": -1.36}, "mean_basin_volumes_Å3": {"Sc": 12.2, "Sb": 38.2, "Te": 37.5}}, "structure": {"cell": {"a": 9.265, "c": 5.855}, "sites": [["Sc", "2a", 0, 0, 0], ["Sc", "8h", 0.194, 0.3985, 0], ["Sb", "8h", 0.1018, 0.7014, 0], ["Te", "2b", 0, 0, 0.5]], "relaxed_in": "r²SCAN+rVV10", "starting_structure": "a guess, made by putting other elements into another crystal's structure, and relaxing or resizing it with learned potentials"}, "ground_state": {"method": "r²SCAN+rVV10", "program": "our DFT code", "energy_above_hull_meV_per_atom": 2, "magnetic_order": "none"}, "notes_on_the_results": {"notes": ["The remaining notes are on the crystal's structure and ground state.", "An estimate puts this formula's other structure higher. It rests on a stored DFT result in VASP's r²SCAN, shifted by a fit to the scale of our DFT code's r²SCAN+rVV10. Only the shift depends on a structure that a learned potential relaxed."]}, "run_times": {"this_property": ["Our DFT code, r²SCAN+rVV10 single point with Bader charges (10 atoms, 360 k-points): 11 s on 16 vCPUs (AMD EPYC)."]}}